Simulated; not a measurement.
{"formula": "La2Pd6Si", "space_group": "R-3m", "property": "orbital make-up of the electronic states", "method": {"name": "r²SCAN, with Löwdin's projections of the states", "program": "our DFT code", "known_error": "In our tests on 61 crystals, our DFT code and VASP agreed within 0.05 eV on a centre and 1 point on a share nine times in ten, but another choice of orbitals often changes a share by 10 to 60% of itself, and typically moves a centre by 0.1 eV, or by 0.3 for an early metal's d and 0.7 for a metal's p."}, "notes": ["Our DFT code projects the states on free atoms' orbitals, made orthogonal by Löwdin's method, and our own script averages over energy, so counts and shares are approximate.", "A shell's centre is the mean energy of the middle 80% of its filled states, over all its element's atoms, and its marks are the means around their 10% and 90% points. Its count includes its share of the bonds, so a formally empty shell has one too.", "Energies are from the Fermi level, and states are counted down to −12 eV, or −17 for La 5d and Si 3p. A shell may have gaps between its marks, so its centre is a mean and needn't be a level. Weight in a distant band can pull a mark far out, and the centre too.", "Densities of states are of both spins, and are converged to about 5%, except beside narrow peaks and in dips. Those at the Fermi level are averaged over about 0.1 eV, so beside a steep edge they take in its tail.", "The rest of the states lies in shells that aren't named, such as most elements' outer s, or in no orbital, as between the atoms. Most metals' empty p shells aren't projected on, so their neighbours' counts and shares take in part of that weight.", "The d shell of La is wide enough to take in part of the neighbours' states, so its weight in the filled states and at the Fermi level can be too high.", "The f shell of La is empty in the free atom, so its count is mixed in from other states, and its weight in the filled states and at the Fermi level depends much on the projection."], "caution": "The crystal's structure or ground state is in some doubt; see the notes after the results.", "values": {"filled_shells": {"La 5d": {"electrons_per_atom": 2.0, "centre_eV": -3.24, "lower_mark_eV": -5.3, "upper_mark_eV": -0.6}, "La 4f": {"electrons_per_atom": 0.2, "centre_eV": -2.85, "lower_mark_eV": -4.6, "upper_mark_eV": -0.7}, "Pd 4d": {"electrons_per_atom": 9.3, "centre_eV": -3.45, "lower_mark_eV": -4.9, "upper_mark_eV": -2.1}, "Si 3p": {"electrons_per_atom": 2.8, "centre_eV": -3.85, "lower_mark_eV": -5.8, "upper_mark_eV": -0.7}}, "states_at_the_fermi_level_per_eV_per_atom": 0.39, "mean_states_per_eV_per_atom_in_ranges_from_the_fermi_level": {"−1.5 to 0 eV": 0.3, "−0.3 to 0 eV": 0.39, "0 to 0.3 eV": 0.5, "0 to 1.5 eV": 0.5}, "shares_at_the_fermi_level_percent": {"La 5d": 31, "Pd 4d": 26, "Si 3p": 13, "La 4f": 3, "the rest": 26}, "states_at_the_fermi_level_per_eV_per_atom_of_its_element": {"La 5d": 0.55, "La 4f": 0.052, "Pd 4d": 0.15, "Si 3p": 0.46}}, "structure": {"cell": {"a": 5.809, "c": 17.262}, "sites": [["La", "6c", 0, 0, 0.2656], ["Pd", "18h", 0.1633, 0.8367, 0.5664], ["Si", "3a", 0, 0, 0]], "relaxed_in": "r²SCAN", "starting_structure": "a guess, made by putting other elements into another crystal's structure, and relaxing or resizing it with learned potentials"}, "ground_state": {"method": "r²SCAN", "program": "our DFT code", "energy_above_hull_meV_per_atom": 0, "magnetic_order": "none"}, "notes_on_the_results": {"notes": ["Within 1.5 eV of the Fermi level the density of states, per eV and atom and averaged over about 0.1 eV, is highest (0.69) at the lower end of that range. Within 1.5 eV of the Fermi level it is lowest (0.17) at −1.05 eV.", "The remaining notes are on the crystal's structure and ground state.", "Learned potentials relaxed some other structures of this formula and put them higher, and DFT didn't calculate them, so one may still be lower."]}, "run_times": {"this_property": ["Our DFT code, r²SCAN single point with density of states (9 atoms, 8×8×8 k-mesh, 14×14×14 k-mesh for the density of states): 27 s on 16 vCPUs (AMD EPYC)."]}}